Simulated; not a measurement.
{"material": "P-6m2 WN(0001) on P-3m1 BaMg₂Bi₂(0001)", "family": "metals on semiconductors and insulators", "design": {"substrate": "BaMg2Bi2", "film": "WN", "fit": 1}, "method": "One abrupt interface between two stoichiometric slabs in vacuum, at 0 K, with the film strained to the substrate. Indices are on the axes of each space group's standard setting. Each crystal was relaxed beforehand in r²SCAN+rVV10 in VASP. The learned potential PET-MAD ranked its faces and endings, and with D3 chose the arrangement, and but for magnetic metals and some other magnets set the film's thinning and inner displacements and each slab's far face, which DFT holds as they are. r²SCAN+rVV10 in our DFT code (PAW, 480 eV, dipole correction) relaxed up to 6 Å on each side of the interface, and the same atoms of each slab alone, for up to three pairs of endings. The values are those of the pair with the highest work of separation less the cost of its two cuts, which is the potential's less what the bare slabs gain in DFT. Band edges are those of the unstrained bulk crystals in HSE06, plus any spin–orbit shift, lined up by the atoms' potentials in each slab's middle, and followed to the interface along any field there. The spin–orbit shifts of BaMg₂Bi₂ are HSE06's own, on that build. They're how far the whole zone's edges move, against the mean potential, when the coupling is turned on.", "check_against_measurements": {"summary": "The barriers were compared with published measurements on 249 pairs, whatever face was measured and with a pair's two barriers related by its measured gap, and were 0.45 eV off for electrons and 0.53 for holes (root mean square), with the largest misses on wide gaps. Their differences between two substrates under one metal beat predicting none, though for electrons only narrowly without the gaps of over 5 eV, but those between two metals on one substrate didn't: they were 0.44 eV off against 0.38, though 70% of those measured at 0.2 eV or more had the right sign. The works were compared with those of 62 pairs, mostly from liquid drops on ceramics or glass and then raised by 28% (the median by which the solid metals' calculated surface energies exceed their liquids' measured surface tensions), and were 0.76 J/m² too high on average, most of all on nitrides, SiC and diamond, and their differences were worse than predicting none (1.04 against 0.54 J/m²). The dipole is unchecked. Where two metals' barriers were calculated to differ by 0.65 eV or more, the measured difference was typically a third of that, so a ranking of metals is the calculation's, and may not hold in real contacts. The 25 electron barriers that were calculated at 0.6 eV or less, with 1.5 eV or more for holes, were 0.5 eV too low on average. About a fifth of the library was added after this comparison: most of its magnets, ordered alloys and semimetals, every crystal of over 24 atoms, and those with Pr, Nd or a noble gas. Eleven electron barriers with those metals, seven of them Cr's, were then 0.77 eV off, or 0.43 without Cr on BN, which was 2.2 eV too low. Three more were stopped unfinished.", "properties": {"electron barrier": {"bar": "missed, with an error in a change of substrate of 0.63 eV, against a bar of 0.40 and 1.31 for predicting no change", "least_change_taken_as_resolved": "0.65 eV"}, "hole barrier": {"bar": "missed, with an error in a change of substrate of 0.80 eV, against a bar of 0.40 and 1.71 for predicting no change", "least_change_taken_as_resolved": "0.8 eV"}}, "failed": {"a barrier's change between two metals on one substrate": "an error of 0.44 eV, against a bar of 0.40 and 0.38 for predicting no change", "work of separation": "an error in a change of 1.04 J/m², against a bar of 0.45 and 0.54 for predicting no change"}}, "known_limit": "Against measurements of liquid metals on crystals with a gap, this method's works of separation did worse than predicting no change. They are those of ideal, clean faces, and can be many times the measured ones, above all on diamond, SiC and nitrides.", "warnings": ["Nothing tests how far the two crystals would react in time, or whether this interface could be grown. Other faces, endings or oxygen contents can give very different values."], "caution": "Some of these results are doubtful; see the notes after them.", "substrate": {"formula": "BaMg2Bi2", "space_group": "P-3m1", "lattice_lengths_A": [4.86, 4.86, 8.248], "face": "(0001)", "cells_in_the_ending": 1, "outer_planes_before_relaxing": "Mg, Bi at 0.9 Å", "on_the_relaxed_bare_face": "each element's outermost atom lies at a depth of 0.0 Å for Mg, 0.6 Å for Bi and 2.9 Å for Ba", "hse06_gap_eV": 0.49, "r2scan_rvv10_gap_without_spin_orbit_coupling_eV": 1.05, "spin_orbit_coupling_included": true, "bare_ionisation_energy_eV": 3.51, "bare_electron_affinity_eV": 3.02}, "film": {"formula": "WN", "space_group": "P-6m2", "lattice_lengths_A": [2.845, 2.845, 2.888], "face": "(0001)", "cells_in_the_ending": 1, "outer_planes_before_relaxing": "W, N at 1.4 Å, W at 2.9 Å", "on_the_relaxed_bare_face": "each element's outermost atom lies at a depth of 0.0 Å for W and 1.4 Å for N", "note": "The lattice lengths are the unstrained crystal's, and the bare levels the strained film's.", "bare_work_function_eV": 5.35}, "fit": "3 cells of WN(0001) on 1 of BaMg₂Bi₂(0001), with [1-100] along [11-20], in 20.5 Å² and 39 atoms; the film is strained by −1.4% and −1.4% in the plane and +1.2% along its normal", "values": {"electron_barrier_eV": 0.14, "hole_barrier_eV": 0.35, "work_of_separation_J_per_m2": 2.28, "shortest_distance_across_A": 2.87, "interface_dipole_eV": 2.2}, "standard_errors": {"work_of_separation_J_per_m2": 0.08, "electron_barrier_eV": 0.42, "hole_barrier_eV": 0.42, "interface_dipole_eV": 0.52, "shortest_distance_across_A": 0.35}, "definitions": {"electron_barrier_eV": "The substrate's conduction edge less the Fermi level.", "hole_barrier_eV": "The Fermi level less the substrate's valence edge.", "work_of_separation_J_per_m2": "The energy to part the interface into two relaxed slabs, with the film still strained.", "shortest_distance_across_A": "The shortest distance between an atom of the substrate and one of the film.", "interface_dipole_eV": "How far joining raises the film's levels against the substrate's, from where a common vacuum level puts them.", "standard_errors": "Rough allowances for tied endings, a field in a slab, charge in r²SCAN's bands or a semimetal's gap on the k-mesh. They aren't statistical, and leave out the method's own error."}, "search": ["the learned potential PET-MAD, with D3's dispersion, relaxed 32 placings of 2 pairs of endings, and has a work of separation of 2.07 J/m² for this one", "BaMg₂Bi₂ ends, before relaxing and in one cell of its face, in Mg, Bi at 0.9 Å", "WN ends, before relaxing and in one cell of its face, in W, N at 1.4 Å, W at 2.9 Å"], "other_endings": null, "bonding": "shortest distance across 2.87 Å (W–Mg, the film's atom first); contacts within 1.17 times their covalent radii and 0.7 Å of both atoms' shortest: W–Mg 14.7 per nm² at 2.87–2.88 Å, W–Bi 14.7 per nm² at 3.02 Å", "structure": {"cell_A": [[4.86, 0.0, 0.0], [-2.43, 4.209, 0.0], [0.0, 0.0, 48.0]], "symbols": "Mg Bi Ba Bi Mg Mg Bi Ba Bi Mg Mg Bi Ba Bi Mg N W N W N W N W N W N W N W N W N W N W N W N W", "substrate_atoms": 15, "positions_from_the_learned_potential_A": [[2.43, 1.41, 6.88], [-0.0, 2.81, 7.43], [0.0, 0.0, 9.73], [2.43, 1.4, 11.94], [0.0, 2.81, 12.87], [2.43, 1.4, 14.88], [0.0, 2.81, 15.82], [0.0, 0.0, 18.0], [2.43, 1.4, 20.19], [0.0, 2.81, 21.12], [2.43, 1.4, 23.13], [0.0, 2.81, 24.06], [2.43, 4.21, 26.17], [2.43, 1.41, 28.59], [-0.0, 2.81, 28.94], [-1.62, 2.83, 41.12], [1.62, 0.02, 39.97], [-1.62, 2.82, 38.44], [1.62, 0.02, 37.05], [-1.62, 2.82, 35.61], [1.63, 0.02, 34.16], [-1.6, 2.84, 32.74], [1.63, 0.04, 31.28], [3.24, 0.02, 41.12], [-0.81, 1.42, 39.97], [3.24, 0.02, 38.44], [-0.81, 1.42, 37.05], [3.24, 0.02, 35.61], [-0.8, 1.42, 34.16], [3.25, 0.0, 32.74], [-0.81, 1.41, 31.28], [0.81, 1.42, 41.12], [1.62, 2.82, 39.97], [0.81, 1.42, 38.44], [1.62, 2.82, 37.05], [0.81, 1.42, 35.61], [1.63, 2.82, 34.16], [0.8, 1.42, 32.74], [1.65, 2.82, 31.28]], "relaxed_positions_A": [[2.43, 1.41, 6.88], [-0.0, 2.81, 7.43], [0.0, 0.0, 9.73], [2.43, 1.4, 11.94], [0.0, 2.81, 12.87], [2.43, 1.4, 14.88], [0.0, 2.81, 15.82], [0.0, 0.0, 18.0], [2.43, 1.4, 20.19], [0.0, 2.81, 21.12], [2.43, 1.4, 23.13], [0.0, 2.81, 24.06], [2.44, 4.21, 26.25], [2.44, 1.42, 28.68], [0.01, 2.82, 28.85], [-1.62, 2.82, 41.09], [1.63, 0.01, 39.94], [-1.62, 2.82, 38.41], [1.62, 0.01, 37.03], [-1.62, 2.81, 35.58], [1.62, 0.01, 34.12], [-1.6, 2.83, 32.7], [1.64, 0.03, 31.23], [3.24, 0.01, 41.09], [-0.8, 1.41, 39.94], [3.24, 0.01, 38.41], [-0.81, 1.41, 37.03], [3.24, 0.01, 35.57], [-0.81, 1.41, 34.12], [3.25, 0.01, 32.69], [-0.81, 1.42, 31.23], [0.81, 1.42, 41.09], [1.63, 2.82, 39.94], [0.81, 1.41, 38.41], [1.62, 2.82, 37.03], [0.81, 1.41, 35.57], [1.62, 2.81, 34.12], [0.81, 1.43, 32.69], [1.63, 2.82, 31.23]], "largest_force_eV_per_A": 0.022}, "notes_on_the_results": {"warnings": ["The comparison with measurements had no search of the whole zone, and took every spin–orbit shift from r²SCAN, so it doesn't test how the edges of BaMg₂Bi₂ are found here.", "Another pair of endings ties with the first, in this ranking or in the potential's alone, so its values could have come first."], "why_null": "Values of other_endings that aren't known to be sound are left out."}, "run_times": ["structure search with the learned potential PET-MAD and D3 (39 atoms): 119 s on 16 vCPUs (AMD EPYC).", "r²SCAN+rVV10 potentials and edges of a bulk crystal in our DFT code (5 atoms): 4 s on 16 vCPUs (AMD EPYC).", "HSE06 band edges of a bulk crystal in our DFT code (5 atoms): 9 s on 16 vCPUs (AMD EPYC).", "r²SCAN+rVV10 relaxation of a slab in our DFT code, 5 runs (15 to 39 atoms): 24 to 130 s each on 16 vCPUs (Intel Xeon).", "r²SCAN+rVV10 single point of a slab in our DFT code, 5 runs (15 to 39 atoms): 23 to 152 s each on 16 vCPUs (Intel Xeon).", "HSE06 band edges of BaMg₂Bi₂, at listed points and over the zone, in our DFT code (5 atoms): 14 s on 16 vCPUs (Intel Xeon).", "HSE06 band edges of BaMg₂Bi₂ over the zone, without and with spin–orbit coupling, each started from r²SCAN, in our DFT code (5 atoms): 392 s on 16 vCPUs (Intel Xeon)."]}